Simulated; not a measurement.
{"material": "F-43m InSb(110) on I-42d CuInTe₂(110)", "family": "junctions of semiconductors and insulators", "design": {"substrate": "CuInTe2", "film": "InSb", "fit": 1}, "method": "One abrupt interface between two stoichiometric slabs in vacuum, at 0 K, with the film strained to the substrate. Indices are on the axes of each space group's standard setting. Each crystal was relaxed beforehand in r²SCAN+rVV10 in VASP. The learned potential PET-MAD ranked its faces and endings, and with D3 chose the arrangement, and but for magnetic metals and some other magnets set the film's thinning and inner displacements and each slab's far face, which DFT holds as they are. r²SCAN+rVV10 in our DFT code (PAW, 480 eV, dipole correction) relaxed up to 6 Å on each side of the interface, and the same atoms of each slab alone, for up to three pairs of endings. The values are those of the pair with the highest work of separation less the cost of its two cuts, which is the potential's less what the bare slabs gain in DFT. Band edges are those of the unstrained bulk crystals in HSE06, plus any spin–orbit shift from r²SCAN in VASP, lined up by the atoms' potentials in each slab's middle, and followed to the interface along any field there.", "check_against_measurements": {"summary": "The valence offsets were compared with published measurements on 103 pairs, whatever face was measured, and the conduction offsets on 40, many of them derived from measured gaps. They were 0.91 and 0.93 eV off (root mean square). Half of the valence offsets were within 0.38 eV, but 19 missed by over 1 eV, and the worst by 3.9 eV. Sorted afterwards, those with a face that is said to be made neutral by a partly filled plane, or with a warning of a field, did no better than predicting no change, and those with a gap of over 6 eV were about 1.2 eV off. The work and the dipole are unchecked. About a fifth of the library was added after this comparison: most of its magnets, ordered alloys and semimetals, every crystal of over 24 atoms, and those with Pr, Nd or a noble gas.", "properties": {"valence offset": {"bar": "missed, with a mean error in a change of 0.92 eV, against a bar of 0.35 and 1.76 for predicting no change", "least_change_taken_as_resolved": "0.95 eV"}, "conduction offset": {"bar": "missed, with a mean error in a change of 0.70 eV, against a bar of 0.35 and 1.42 for predicting no change", "least_change_taken_as_resolved": "0.95 eV"}}}, "known_limit": "Our DFT code often warns that a k-mesh, which is shifted off Γ, lacks the crystal's symmetry. For 107 bulk crystals with that warning, the HSE06 gaps were within 0.1 eV of VASP's. Its effect on the slabs is untested.", "warnings": ["Nothing tests how far the two crystals would react in time, or whether this interface could be grown. Other faces, endings or oxygen contents can give very different values."], "caution": "Some of these results are doubtful; see the notes after them.", "substrate": {"formula": "CuInTe2", "space_group": "I-42d", "lattice_lengths_A": [6.209, 6.209, 12.407], "face": "(110)", "cells_in_the_ending": 1, "outer_planes_before_relaxing": "CuInTe, Te at 0.3 Å, CuInTe at 2.3 Å, Te at 2.5 Å", "on_the_relaxed_bare_face": "each element's outermost atom lies at a depth of 0.0 Å for Te, 0.9 Å for Cu and 0.9 Å for In", "hse06_gap_eV": 0.83, "r2scan_rvv10_gap_without_spin_orbit_coupling_eV": 0.46, "spin_orbit_coupling_included": true, "bare_ionisation_energy_eV": 5.01, "bare_electron_affinity_eV": 4.17}, "film": {"formula": "InSb", "space_group": "F-43m", "lattice_lengths_A": [6.528, 6.528, 6.528], "face": "(110)", "cells_in_the_ending": 1, "outer_planes_before_relaxing": "InSb, InSb at 2.3 Å", "on_the_relaxed_bare_face": "each element's outermost atom lies at a depth of 0.0 Å for Sb and 0.9 Å for In", "note": "The lattice lengths are the unstrained crystal's, and the bare levels the strained film's.", "hse06_gap_eV": 0.09, "r2scan_rvv10_gap_without_spin_orbit_coupling_eV": 0.09, "spin_orbit_coupling_included": true, "bare_ionisation_energy_eV": 4.44, "bare_electron_affinity_eV": 4.35}, "fit": "2 cells of InSb(110) on 1 of CuInTe₂(110), with [1-1-2] along [1-11], in 54.5 Å² and 84 atoms; the film is strained by −4.9% and −5.0% in the plane and +4.3% along its normal", "values": {"valence_offset_eV": 0.38, "conduction_offset_eV": -0.36, "work_of_separation_J_per_m2": 0.99, "shortest_distance_across_A": 2.52, "interface_dipole_eV": -0.19, "alignment": "straddling (type I), with the lower conduction edge in InSb and the higher valence edge in InSb"}, "standard_errors": {}, "definitions": {"valence_offset_eV": "The film's valence edge less the substrate's.", "conduction_offset_eV": "The film's conduction edge less the substrate's.", "work_of_separation_J_per_m2": "The energy to part the interface into two relaxed slabs, with the film still strained.", "shortest_distance_across_A": "The shortest distance between an atom of the substrate and one of the film.", "interface_dipole_eV": "How far joining raises the film's levels against the substrate's, from where a common vacuum level puts them."}, "search": ["the learned potential PET-MAD, with D3's dispersion, relaxed 32 placings, and has a work of separation of 1.01 J/m² for this one", "CuInTe₂ ends, before relaxing and in one cell of its face, in CuInTe, Te at 0.3 Å, CuInTe at 2.3 Å, Te at 2.5 Å", "InSb ends, before relaxing and in one cell of its face, in InSb, InSb at 2.3 Å"], "other_endings": [], "bonding": "shortest distance across 2.52 Å (Sb–Cu, the film's atom first); contacts within 1.17 times their covalent radii and 0.7 Å of both atoms' shortest: Sb–Cu 1.8 per nm² at 2.52 Å, Sb–In 1.8 per nm² at 2.78 Å, In–Te 3.7 per nm² at 2.84–2.89 Å", "structure": {"cell_A": [[7.6, 0.0, 0.0], [-2.527, 7.167, 0.0], [0.0, 0.0, 60.48]], "symbols": "Te Cu In Te Te Cu In Te Te Cu In Te Te Cu In Te Te Cu In Te Te Cu In Te Te Cu In Te Te Cu In Te Te Cu In Te Te Cu In Te Te Cu In Te In Sb In Sb In Sb In Sb In Sb In Sb In Sb In Sb In Sb In Sb In Sb In Sb In Sb In Sb In Sb In Sb In Sb In Sb In Sb In Sb", "substrate_atoms": 44, "positions_from_the_learned_potential_A": [[-0.02, 2.8, 7.15], [2.16, 3.86, 7.96], [7.07, 0.18, 7.97], [2.29, 6.18, 7.04], [3.76, 2.51, 9.37], [1.48, 7.07, 9.3], [-1.27, 3.65, 9.5], [-1.06, 6.42, 9.67], [2.63, 6.36, 11.52], [-2.52, 7.16, 11.66], [2.54, 3.55, 11.67], [-0.08, 2.56, 11.82], [-1.35, 6.15, 13.72], [6.34, 3.58, 13.87], [3.8, 0.0, 13.87], [3.89, 2.81, 14.02], [0.09, 2.81, 15.91], [2.54, 3.58, 16.06], [7.6, 0.0, 16.06], [2.45, 6.15, 16.21], [3.72, 2.56, 18.11], [3.8, 0.0, 18.26], [6.34, 3.58, 18.26], [-1.17, 6.39, 18.41], [2.63, 6.39, 20.3], [7.6, 0.0, 20.45], [2.54, 3.58, 20.45], [-0.08, 2.56, 20.6], [-1.35, 6.15, 22.5], [6.34, 3.58, 22.65], [3.8, 0.0, 22.65], [3.89, 2.81, 22.8], [0.1, 2.81, 24.69], [2.54, 3.59, 24.84], [5.06, 7.17, 24.83], [2.45, 6.15, 24.99], [3.72, 2.56, 26.87], [1.28, 7.16, 27.05], [6.31, 3.61, 26.99], [-1.17, 6.4, 27.17], [2.6, 6.38, 29.09], [5.04, 7.1, 29.2], [2.64, 3.59, 29.26], [0.01, 2.5, 29.24], [7.31, 0.18, 52.58], [-0.19, 2.8, 53.44], [1.46, 7.01, 50.8], [-1.19, 6.2, 50.66], [-2.4, 7.06, 48.32], [0.04, 2.65, 48.32], [1.4, 7.06, 45.91], [-1.22, 6.23, 45.91], [-2.4, 7.06, 43.5], [0.04, 2.65, 43.5], [1.4, 7.06, 41.1], [-1.22, 6.23, 41.1], [-2.4, 7.06, 38.69], [0.04, 2.65, 38.69], [1.4, 7.06, 36.28], [-1.22, 6.23, 36.28], [-2.32, 7.01, 33.81], [0.05, 2.61, 33.91], [1.31, 7.0, 31.54], [-1.35, 6.35, 31.29], [2.25, 3.76, 52.58], [2.35, 6.38, 53.44], [-1.08, 3.43, 50.8], [3.88, 2.61, 50.66], [2.67, 3.48, 48.32], [2.58, 6.23, 48.32], [-1.13, 3.48, 45.91], [3.84, 2.65, 45.91], [2.67, 3.48, 43.5], [2.58, 6.23, 43.5], [-1.13, 3.48, 41.1], [3.84, 2.65, 41.1], [2.67, 3.48, 38.69], [2.58, 6.23, 38.69], [-1.13, 3.48, 36.28], [3.84, 2.65, 36.28], [2.65, 3.49, 33.91], [2.61, 6.24, 33.9], [-1.16, 3.64, 31.62], [3.87, 2.61, 31.55]], "relaxed_positions_A": [[-0.02, 2.8, 7.15], [2.16, 3.86, 7.96], [7.07, 0.18, 7.97], [2.29, 6.18, 7.04], [3.76, 2.51, 9.37], [1.48, 7.07, 9.3], [-1.27, 3.65, 9.5], [-1.06, 6.42, 9.67], [2.63, 6.36, 11.52], [-2.52, 7.16, 11.66], [2.54, 3.55, 11.67], [-0.08, 2.56, 11.82], [-1.35, 6.15, 13.72], [6.34, 3.58, 13.87], [3.8, 0.0, 13.87], [3.89, 2.81, 14.02], [0.09, 2.81, 15.91], [2.54, 3.58, 16.06], [7.6, 0.0, 16.06], [2.45, 6.15, 16.21], [3.72, 2.56, 18.11], [3.8, 0.0, 18.26], [6.34, 3.58, 18.26], [-1.17, 6.39, 18.41], [2.63, 6.39, 20.3], [7.6, 0.0, 20.45], [2.54, 3.58, 20.45], [-0.08, 2.56, 20.6], [-1.35, 6.15, 22.5], [6.34, 3.58, 22.65], [3.8, 0.0, 22.65], [3.89, 2.81, 22.8], [0.09, 2.8, 24.68], [2.54, 3.59, 24.84], [5.07, 7.16, 24.84], [2.45, 6.16, 25.0], [3.71, 2.56, 26.87], [1.27, 7.16, 27.04], [6.32, 3.6, 26.99], [-1.18, 6.39, 27.18], [2.59, 6.39, 29.09], [5.04, 7.1, 29.21], [2.66, 3.6, 29.26], [0.02, 2.51, 29.25], [7.31, 0.18, 52.6], [-0.18, 2.8, 53.46], [1.46, 7.01, 50.82], [-1.19, 6.2, 50.68], [-2.4, 7.06, 48.34], [0.04, 2.65, 48.34], [1.4, 7.06, 45.93], [-1.22, 6.23, 45.93], [-2.4, 7.06, 43.52], [0.04, 2.65, 43.52], [1.4, 7.06, 41.12], [-1.22, 6.23, 41.12], [-2.4, 7.06, 38.71], [0.04, 2.65, 38.71], [1.4, 7.06, 36.3], [-1.22, 6.23, 36.3], [-2.32, 7.0, 33.83], [0.05, 2.61, 33.92], [1.3, 6.99, 31.54], [-1.36, 6.35, 31.3], [2.25, 3.76, 52.6], [2.35, 6.38, 53.46], [-1.08, 3.43, 50.82], [3.88, 2.61, 50.68], [2.67, 3.48, 48.34], [2.58, 6.23, 48.34], [-1.13, 3.48, 45.93], [3.84, 2.65, 45.93], [2.67, 3.48, 43.52], [2.58, 6.23, 43.52], [-1.13, 3.48, 41.12], [3.84, 2.65, 41.12], [2.67, 3.48, 38.71], [2.58, 6.23, 38.71], [-1.13, 3.48, 36.3], [3.84, 2.65, 36.3], [2.65, 3.5, 33.93], [2.61, 6.26, 33.91], [-1.17, 3.63, 31.63], [3.86, 2.61, 31.56]], "largest_force_eV_per_A": 0.013}, "notes_on_the_results": {"warnings": ["r²SCAN inverts InSb's bands, at least with spin–orbit coupling, so its shifts are those of its p and s levels at Γ, which were told apart once beforehand. Its edges are less sure for that."]}, "run_times": ["structure search with the learned potential PET-MAD and D3 (84 atoms): 107 s on 16 vCPUs (AMD EPYC).", "r²SCAN+rVV10 potentials and edges of a bulk crystal in our DFT code, 2 runs (2 to 8 atoms): 5 to 7 s each on 16 vCPUs (AMD EPYC).", "HSE06 band edges of a bulk crystal in our DFT code, 2 runs (2 to 8 atoms): 6 to 14 s each on 16 vCPUs (AMD EPYC).", "r²SCAN+rVV10 relaxation of a slab in our DFT code, 3 runs (40 to 84 atoms): 26 to 122 s each on 16 vCPUs (AMD EPYC).", "r²SCAN+rVV10 single point of a slab in our DFT code, 3 runs (40 to 84 atoms): 38 to 153 s each on 16 vCPUs (AMD EPYC, Intel Xeon)."]}